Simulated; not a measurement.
{"property": "how strain changes a point defect's energies", "host": "germanium", "formula": "Ge", "defect": "N on a site of Ge paired with an interstitial F", "symbol": "N_Ge–F_i", "method": "Plane-wave PAW DFT, in a supercell of 256 sites with one k-point away from Γ, Gaussian smearing of 0.01 eV and no symmetry, at 0 K and without vibrations, dispersion or spin–orbit coupling. Each charge starts from its own lowest site, structure and spin, which a search of many sites, rebonded shapes and random moves had found in r²SCAN and HSE06, without strain and with an older build. HSE06 relaxed the atoms to 0.005 eV/Å without strain, and to 0.01 at each strain of the series. DD-r²SCAN and r²SCAN each moved the atoms again, without strain. Each method has its own lattice and elastic constants, and its cutoff's middle is 510 eV in HSE06, 570 eV in DD-r²SCAN and 570 eV in r²SCAN. DD-r²SCAN is a dielectric-dependent global hybrid on r²SCAN, whose 5.8% of exact exchange is the inverse of r²SCAN's optical permittivity. Each relaxed cell was searched for lower electronic states. A strained one starts from the unstrained structure and magnetic order, so another form may come lower under strain. Dipoles come from the stress less the perfect supercell's, averaged over the defect's own symmetry.", "known_error": "Against measurements, and as a share of their mean size, HSE06 missed the volumes of 12 dopants in Si, Ge, GaAs and diamond by 20% on average, the pressure shifts of 16 levels in Si, Ge, GaAs and InP by 19%, and the traceless dipoles of 6 defects in Si and diamond by 26%, with every clear sign right. Most of those levels' shifts are largely the band's own. No other host was checked, and so no oxide or nitride.", "definitions": "Strain and stress are positive in tension. The conventional cell's a lies along x and its b in the plane of x and y, and tensors are listed as xx, yy, zz, yz, xz and xy. The elastic dipole is minus the formation energy's slope in the strain, with the atoms' chemical potentials fixed. The relaxation volume is that energy's slope in the pressure, where 1 Å³ is 6.24 meV/GPa. It's the crystal's change of volume at a fixed number of sites. An atom's listed neighbours are only its nearest, and may leave out bonds that are over about a tenth longer. Germanium's gap and conduction edge are taken at L, as in the real crystal, though a method can put Γ lower. Under biaxial strain the crystal is a film on the named plane with a free face, and under uniaxial stress a bar along the named direction with free sides, both by linear elasticity. Slopes are for the printed orientation under each equivalent plane or direction. The series takes at each sign the one that lowers the energy most, as if the defect could turn.", "notes": ["In this host relaxation volumes, and the slopes that follow from them, depend on the supercell's size. In r²SCAN a larger supercell changed 9 of 13 tested states' relaxation volumes in this host by 12 to 36%.", "At a volume change of +1.5% in HSE06, the charge 0 may have changed its form, as an atom moved 0.39 Å.", "At a biaxial strain of -2% in HSE06, the charge 0 may have changed its form, as an atom moved 0.53 Å.", "At a biaxial strain of -1% in HSE06, the charge 0 may have changed its form, as an atom moved 0.39 Å.", "At a biaxial strain of +1% in HSE06, the charge 0 may have changed its form, as an atom moved 0.48 Å.", "At a biaxial strain of +2% in HSE06, the charge 0 may have changed its form, as an atom moved 0.56 Å.", "At a uniaxial strain of +1% in HSE06, the charge 0 may have changed its form, as an atom moved 0.46 Å."], "host_crystal": {"space_group": "Fd-3m", "a_b_c_Å": {"HSE06": [5.686, 5.686, 5.686], "DD-r²SCAN": [5.667, 5.667, 5.667], "r²SCAN": [5.676, 5.676, 5.676]}, "volume_per_atom_Å3": {"HSE06": 22.98, "DD-r²SCAN": 22.75, "r²SCAN": 22.86}, "bulk_modulus_GPa": {"HSE06": 72, "DD-r²SCAN": 74, "r²SCAN": 72}, "elastic_constants_in_HSE06_GPa": {"C11": 128, "C12": 44, "C44": 68}, "band_gap_eV": {"HSE06": 0.74, "DD-r²SCAN": 0.67, "r²SCAN": 0.43}, "gap_under_pressure_meV_per_GPa": {"HSE06": 51.2, "DD-r²SCAN": 48.4, "r²SCAN": 46.5}}, "states": [{"charge": 0, "net_spin_μB": 0, "structure_in_HSE06": {"point_group_within_0.04_Å": "m", "in_words": "One F lies between the sites, with 1 Ge at 1.77 Å. One N lies between the sites, with 3 Ge at 1.93 to 1.95 Å. A site of Ge, which in the perfect crystal has 4 neighbours at a mean 2.46 Å, is empty, with 3 Ge at 2.13 to 2.17 Å and 1 Ge at 3.02 Å from its middle. The host's other largest moves are Ge by 0.56 Å, Ge by 0.43 Å, Ge by 0.40 Å and Ge by 0.40 Å.", "nearest_atoms_Å": ["F 0.94 0.60 0.59", "N -0.81 -0.62 -0.61", "Ge 1.67 1.74 1.74", "Ge -1.49 1.05 -1.32", "Ge -1.49 -1.32 1.05", "Ge 0.87 -1.31 -1.31"]}, "Bader_charges_and_volumes_in_HSE06": "F -0.80 e and 15.0 Å³; N -1.45 e and 14.6 Å³", "elastic_dipole_eV": {"HSE06": [-2.3, -4.1, -4.1, 7.1, 8.9, 8.9], "DD-r²SCAN": [-2.2, -3.7, -3.7, 7.1, 8.7, 8.7], "r²SCAN": [-2.3, -3.2, -3.2, 7.5, 8.3, 8.3]}, "relaxation_volume_Å3": {"HSE06": -7.7, "DD-r²SCAN": -7.0, "r²SCAN": -6.5}, "slopes_of_the_formation_energy": {"meV_per_%_of_biaxial_strain": {"(0 0 1), (0 1 0)": {"HSE06": 36, "DD-r²SCAN": 33, "r²SCAN": 33}, "(1 0 0)": {"HSE06": 65, "DD-r²SCAN": 59, "r²SCAN": 48}}, "meV_per_%_of_strain_under_uniaxial_stress": {"[1 1 0], [1 0 1]": {"HSE06": -73, "DD-r²SCAN": -73, "r²SCAN": -69}, "[1 -1 0], [1 0 -1]": {"HSE06": 108, "DD-r²SCAN": 105, "r²SCAN": 101}, "[0 1 1]": {"HSE06": -41, "DD-r²SCAN": -44, "r²SCAN": -52}, "[0 1 -1]": {"HSE06": 104, "DD-r²SCAN": 102, "r²SCAN": 99}}}}], "agreement_of_the_methods": "Each of the defect's volumes and slopes has 3 methods. Of the 7 that aren't close to zero, they agree on every sign, and their range is a median 7% of the largest size.", "series_in_HSE06": {"hydrostatic_pressure": {"volume_change_%": [-1.5, 0.0, 1.5], "pressure_GPa": [1.12, 0.0, -1.04], "band_gap_eV": [0.796, 0.74, 0.686], "charge_0": {"change_in_formation_energy_meV": [-56, 0, 48], "mean_distance_from_F_to_its_1_nearest_Ge_Å": [1.779, 1.771, 1.765], "mean_distance_from_N_to_its_3_nearest_Ge_Å": [1.931, 1.939, 1.946]}}, "biaxial_strain_on_(0 0 1)_unless_another_is_named": {"strain_%": [-2.0, -1.0, 0.0, 1.0, 2.0], "stress_GPa": [-3.05, -1.47, 0.0, 1.36, 2.62], "volume_change_per_unit_strain": 1.3, "band_gap_eV": [0.714, 0.735, 0.74, 0.598, 0.45], "charge_0": {"plane": ["(1 0 0)", "(1 0 0)", null, "(0 0 1)", "(0 0 1)"], "change_in_formation_energy_meV": [-192, -84, 0, 19, 21], "mean_distance_from_F_to_its_1_nearest_Ge_Å": [1.802, 1.79, 1.771, 1.776, 1.781], "mean_distance_from_N_to_its_3_nearest_Ge_Å": [1.921, 1.929, 1.939, 1.942, 1.946]}}, "uniaxial_stress_along_[1 1 0]_unless_another_is_named": {"strain_%": [-1.0, 0.0, 1.0], "stress_GPa": [-1.42, 0.0, 1.35], "volume_change_per_unit_strain": 0.64, "band_gap_eV": [0.639, 0.74, 0.615], "charge_0": {"direction": ["[1 -1 0]", null, "[1 1 0]"], "change_in_formation_energy_meV": [-112, 0, -87], "mean_distance_from_F_to_its_1_nearest_Ge_Å": [1.77, 1.771, 1.776], "mean_distance_from_N_to_its_3_nearest_Ge_Å": [1.934, 1.939, 1.938]}}}, "run_times": ["HSE06 relaxation and search for lower states of the perfect supercell, in the DFT code (256 atoms): 115 s on one H200.", "HSE06 relaxation and search for lower states, in the DFT code (257 atoms): 143 s on one H200.", "HSE06 relaxations and searches for lower states under strain of the perfect supercell, in the DFT code (256 atoms): 223 s on one H100.", "HSE06 relaxations and searches for lower states under strain of the perfect supercell, in the DFT code, 4 runs (256 atoms): 217 to 415 s each on one H200.", "HSE06 relaxations and searches for lower states under strain, in the DFT code (257 atoms): 1,095 s on one H200.", "DD-r²SCAN relaxation and search for lower states of the perfect supercell, in the DFT code (256 atoms): 132 s on one H200.", "DD-r²SCAN relaxation and search for lower states, in the DFT code (257 atoms): 150 s on one H200.", "r²SCAN relaxation and search for lower states of the perfect supercell, in the DFT code (256 atoms): 295 s on 32 vCPUs (AMD EPYC).", "r²SCAN relaxation and search for lower states, in the DFT code (257 atoms): 610 s on 32 vCPUs (AMD EPYC)."]}